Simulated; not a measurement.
{"what": "One Ar atom of 25 eV hits fluorinated monoclinic HfO₂(-111), with 18.3 F per nm², along the normal, as an ion from a plasma would", "aimed_at": "a point 0.1 Å from the highest Hf atom", "series": "Other records change one of the energy, the projectile, the angle, the aim and the surface.", "method": "Born–Oppenheimer dynamics on r²SCAN forces from plane-wave PAW DFT in VASP, at a cutoff of 400 eV, with the PAW files F_GW_new, Hf_sv_GW, O_GW_new and Ar_GW, the Γ point, Gaussian smearing of 0.08 eV and no dipole correction. Our script moved the atoms by velocity Verlet, with a varying time step. The slab was relaxed in r²SCAN, to forces of 0.04 eV/Å, and starts at rest, with no thermal or zero-point motion. The Ar arrives as a neutral atom with 25 eV far from the surface, and stands for an ion that has been neutralised on its way in. The atoms at the slab's back are on weak springs, with friction and a mass of at least 16 daltons, so that they take up the shock as a deep solid would. Atoms over 4.6 Å to the side of the first contact have a weaker friction, which takes up what would have spread sideways, unless the projectile has touched them or they're off their sites. Spin-polarised states are tried as atoms come loose. They're also tried every 70 steps while a bond is broken. If a trial's state is lower, and the atom or group that gains the moment is loose, that gets the difference back as motion, having been pulled back by too high a state. Otherwise the difference is lost. Whatever comes clear of the slab is taken out of the cell, and its energy is corrected for the rest of its way by calculating it and the slab apart. The run ends 60 fs after the last atom had 1 eV or was on its way out, or at a limit of time or steps. It goes on for up to 510 fs after the hardest collision while a halogen, or a projectile heavier than He, is driven in and most of the energy is potential, since it may then rebound. If a bond has changed, an atom other than H is over 2 Å from its place, or the slab has gained or lost an atom, it's then relaxed with its back held, which is a sudden quench.", "surface": "The slab was cut from the bulk crystal, with 3 trilayers, of which the lowest is held. Some of the top layer's O were each exchanged for two F, at places that were sought with the learned potential PET-MAD and ranked in r²SCAN+rVV10. That layer is an oxyfluoride, with about a quarter of the F below the surface. Its back has the same ending, which is held too. The cell is Hf₃₆O₄₈F₄₈, over 131 Å², and 10.8 Å thick. Here only 45 atoms count as its back, and the rest are free.", "known_errors": "This is one trajectory, and no yield or mean. The first collision changes smoothly with the aim and the energy, but what leaves and what damage stays can change wholly with a shift of a few tenths of an Å, as a real surface's vibrations would bring. The surface is undamaged, where one under a plasma is soon disordered. The electrons stay in their ground state, so an ion's neutralisation energy and any heating of the electrons are left out. Along the part of its path that lies no more than 1 Å outside the slab, Lindhard and Scharff's formula puts the projectile's loss to them at 0.9 eV (4% of its energy), which is only a rough guide for so slow an atom, and ignores the slab's gap, which should lessen it. The usual cells' sizes and frictions were tested with the learned potential NEP89 and a ZBL repulsion, on 780 impacts of Ar at 25 to 75 eV on 13 surfaces, against cells of about 800 to 1,500 atoms, which for the amorphous ones were wider but no deeper. The projectile's fate was the same in 97%, and the energy that it kept differed by a mean 0.4% of the impact's. Where either cell lost an atom off its top, both lost as many in about 70%. The counts of broken bonds differed by 28% of their mean. This sort of impact hasn't been checked against measurements.", "depths": "Depths count down from the host's top, which is the highest atom of its own elements in the slab at rest, outside any loose molecule, and are negative above that. Bonds are judged by distance.", "first_atoms_near_the_line_of_flight_in_r²SCAN": [{"atom": "F", "depth_Å": -1.78, "off_the_line_by_Å": 0.54, "bonded_to": "1 Hf", "its_shortest_bond_Å": 1.88, "Bader_charge_e": -0.63}, {"atom": "Hf", "depth_Å": 0.0, "off_the_line_by_Å": 0.1, "bonded_to": "3 O and 5 F", "its_shortest_bond_Å": 1.88, "Bader_charge_e": 2.75}, {"atom": "F", "depth_Å": 0.72, "off_the_line_by_Å": 1.97, "bonded_to": "3 Hf", "its_shortest_bond_Å": 2.18, "Bader_charge_e": -0.79}, {"atom": "O", "depth_Å": 1.71, "off_the_line_by_Å": 1.31, "bonded_to": "3 Hf", "its_shortest_bond_Å": 2.05, "Bader_charge_e": -1.29}], "outcome_in_r²SCAN": "The Ar is reflected, and keeps 3.50 eV (14.0% of its energy). Nothing else leaves within 231 fs. Once relaxed, atoms of the slab that have moved by over 1 Å: 2 F (the deepest began 0.7 Å beneath the host's top), of which 1 took a like atom's place. The furthest move is 2.65 Å. Bonds between its remaining atoms that are broken: 4 Hf–F and 3 Hf–O. New ones: 4 Hf–F and 1 Hf–O (2.18 to 2.45 Å).", "the_trajectory_in_r²SCAN": {"fs": 231, "steps": 104, "the_projectile's_greatest_depth_Å": -1.78, "its_closest_approaches_Å": {"F": 1.57, "Hf": 2.2, "O": 2.17}, "what_came_clear": [{"what": "Ar", "through": "the top", "clear_after_fs": 171, "kinetic_energy_far_away_eV": 3.5, "degrees_from_the_normal": 41, "turned_by_degrees": 139, "cost_of_the_rest_of_its_way_when_taken_out_eV": 0.02}], "greatest_kinetic_energy_of_one_of_the_slab's_atoms_eV": {"O": {"in_the_trajectory": 0.86, "from_a_head-on_collision_of_two_free_atoms": 20.42}, "Hf": {"in_the_trajectory": 1.43, "from_a_head-on_collision_of_two_free_atoms": 14.94}, "F": {"in_the_trajectory": 13.78, "from_a_head-on_collision_of_two_free_atoms": 21.84}}, "where_the_energy_is_at_the_end_eV": {"the_motion_of_all_that_left": 3.5, "the_motion_of_all_that_stayed": 8.21, "potential_energy": 8.63, "taken_up_by_friction": 4.92, "lost_by_the_total's_error": -0.27}, "some_steps": {"columns": ["fs", "the projectile's depth, Å", "its kinetic energy, eV", "its nearest atom, Å", "the slab's kinetic energy, eV", "the potential energy, eV"], "rows": [[1.2, -4.95, 25.01, "F 3.22", 0.0, 0.0], [7.1, -4.3, 24.85, "F 2.58", 0.0, 0.14], [13.1, -3.65, 23.01, "F 1.97", 0.07, 1.9], [19.7, -3.02, 13.23, "F 1.57", 3.31, 8.51], [21.4, -2.9, 10.49, "F 1.58", 5.48, 9.07], [30.5, -2.43, 5.75, "F 2.27", 14.81, 4.45], [43.4, -1.96, 3.79, "Hf 2.22", 12.46, 8.81], [61.1, -1.79, 2.1, "O 2.22", 9.64, 13.34], [99.3, -2.5, 2.68, "F 2.24", 8.9, 12.56], [117.3, -2.99, 3.33, "F 2.69", 8.67, 11.81], [132.3, -3.44, 3.46, "F 2.80", 8.1, 11.9], [162.3, -4.37, 3.52, "F 3.40", 7.57, 11.46], [204.3, null, null, null, 8.38, 9.32]]}}, "the_hardest_collision": {"about": "The step with the greatest force on the projectile, before anything had left. Its potential energy counts from the slab at rest and the projectile far away, and is a single point in each method on r²SCAN's structures.", "fs": 21.4, "depth_Å": -2.9, "nearest_atom": "F", "distance_Å": 1.58, "r²SCAN_force_eV_per_Å": 27.2, "the_projectile's_kinetic_energy_eV": 10.49, "potential_energy_eV": {"r²SCAN": 9.07, "r²SCAN+rVV10": 8.95, "PBEsol": 8.63, "RPBE": 9.49}, "the_methods'_spread": "0.86 eV, which is 3% of the impact's energy"}, "afterwards": {"about": "The slab was relaxed in r²SCAN to forces of 0.06 eV/Å, which can leave a few tenths of an eV of strain. The lasting energy is that of this slab, and of each atom or group that was taken out, relaxed and at rest, over the untouched slab's and the free projectile's. The other methods' are single points on r²SCAN's structures.", "lasting_energy_eV (negative is downhill)": {"r²SCAN": 1.23, "r²SCAN+rVV10": 1.26, "PBEsol": 1.24, "RPBE": 1.0}, "methods_on_its_sign": "they agree", "starting_places_with_no_like_atom_within_1_Å": "1 F", "the_furthest_moves_of_over_1_Å": ["F from 0.24 0.48 1.78 to 1.36 1.76 -0.25", "F from 1.21 1.55 -0.72 to 1.23 0.53 -2.20"]}, "starting_structure": {"about": "36 atoms at and beneath the first contact, relaxed in r²SCAN. All places are in Cartesian Å, with x and y from the aim, and z from the host's top. The line of flight crosses x = y = 0 at z = 0.00.", "cell": [[11.87, 0.0, 0.0], [-4.945, 11.033, 0.0], [0.0, 0.0, 24.8]], "r²SCAN_gap_on_these_k-points_eV": 5.22, "atoms": ["F 0.24 0.48 1.78", "F 3.10 1.10 1.19", "F -3.17 -2.58 1.19", "F 1.48 3.19 0.96", "F 0.81 -4.17 0.96", "F -2.21 0.02 0.89", "F 1.67 -1.21 0.64", "F -3.94 2.47 0.64", "F -1.04 2.16 0.33", "Hf -0.09 -0.03 0.00", "O -0.93 -1.87 -0.09", "Hf -3.02 -1.43 -0.29", "Hf 3.25 2.25 -0.29", "Hf 0.15 3.62 -0.48", "Hf -0.51 -3.74 -0.48", "F 1.21 1.55 -0.72", "Hf 2.80 -1.57 -0.98", "Hf -2.80 2.10 -0.98", "F 1.49 -3.29 -1.08", "F -4.12 0.39 -1.08", "F 2.15 4.07 -1.09", "O 3.69 0.29 -1.21", "O -2.58 -3.39 -1.21", "O -1.92 3.96 -1.21", "O -1.66 0.37 -1.43", "O 1.05 -0.79 -1.71", "O 0.15 3.21 -2.42", "O -3.30 -1.43 -2.73", "O 2.96 2.24 -2.73", "O -2.52 2.19 -3.08", "O 3.09 -1.49 -3.08", "O -0.92 -1.66 -3.54", "Hf -2.02 0.13 -3.55", "Hf 1.03 -1.03 -3.77", "O -0.07 0.76 -3.78", "Hf 1.22 2.31 -3.97"]}, "run_times": ["r²SCAN relaxation in VASP (132 atoms): 1,731 s on 32 vCPUs (AMD EPYC).", "single points of a free atom or molecule in VASP, in several spin states (r²SCAN) (1 atoms): 32 s on 16 vCPUs (AMD EPYC).", "a leg of a r²SCAN trajectory in VASP, 2 runs (133 atoms): 2,420 to 7,560 s each on 32 vCPUs (AMD EPYC).", "single points in VASP (r²SCAN, r²SCAN+rVV10, PBEsol, RPBE), 3 runs (132 to 133 atoms): 383 to 595 s each on 32 vCPUs (AMD EPYC).", "single points of a free atom or molecule in VASP, in several spin states (r²SCAN, r²SCAN+rVV10, PBEsol, RPBE) (1 atoms): 54 s on 16 vCPUs (AMD EPYC).", "r²SCAN relaxation in VASP, after an impact (132 atoms): 2,868 s on 32 vCPUs (AMD EPYC).", "r²SCAN single point in VASP, with Bader's charges by critic2 (132 atoms): 262 s on 32 vCPUs (AMD EPYC)."]}